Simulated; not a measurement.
{"material": "P2₁/m Ir₄Si₅(001) on I-42d ZnGeAs₂(100)", "family": "metals on semiconductors and insulators", "design": {"substrate": "ZnGeAs2", "film": "Ir4Si5", "fit": 1}, "method": "One abrupt interface between two stoichiometric slabs in vacuum, at 0 K, with the film strained to the substrate. Indices are on the axes of each space group's standard setting. Each crystal was relaxed beforehand in r²SCAN+rVV10 in VASP. The learned potential PET-MAD ranked its faces and endings, and with D3 chose the arrangement, and but for magnetic metals and some other magnets set the film's thinning and inner displacements and each slab's far face, which DFT holds as they are. r²SCAN+rVV10 in our DFT code (PAW, 480 eV, dipole correction) relaxed up to 6 Å on each side of the interface, and the same atoms of each slab alone, for up to three pairs of endings. The values are those of the pair with the highest work of separation less the cost of its two cuts, which is the potential's less what the bare slabs gain in DFT. Band edges are those of the unstrained bulk crystals in HSE06, plus any spin–orbit shift from r²SCAN in VASP, lined up by the atoms' potentials in each slab's middle, and followed to the interface along any field there.", "check_against_measurements": {"summary": "The barriers were compared with published measurements on 249 pairs, whatever face was measured and with a pair's two barriers related by its measured gap, and were 0.45 eV off for electrons and 0.53 for holes (root mean square), with the largest misses on wide gaps. Their differences between two substrates under one metal beat predicting none, though for electrons only narrowly without the gaps of over 5 eV, but those between two metals on one substrate didn't: they were 0.44 eV off against 0.38, though 70% of those measured at 0.2 eV or more had the right sign. The works were compared with those of 62 pairs, mostly from liquid drops on ceramics or glass and then raised by 28% (the median by which the solid metals' calculated surface energies exceed their liquids' measured surface tensions), and were 0.76 J/m² too high on average, most of all on nitrides, SiC and diamond, and their differences were worse than predicting none (1.04 against 0.54 J/m²). The dipole is unchecked. Where two metals' barriers were calculated to differ by 0.65 eV or more, the measured difference was typically a third of that, so a ranking of metals is the calculation's, and may not hold in real contacts. The 25 electron barriers that were calculated at 0.6 eV or less, with 1.5 eV or more for holes, were 0.5 eV too low on average. About a fifth of the library was added after this comparison: most of its magnets, ordered alloys and semimetals, every crystal of over 24 atoms, and those with Pr, Nd or a noble gas. Eleven electron barriers with those metals, seven of them Cr's, were then 0.77 eV off, or 0.43 without Cr on BN, which was 2.2 eV too low. Three more were stopped unfinished.", "properties": {"electron barrier": {"bar": "missed, with an error in a change of substrate of 0.63 eV, against a bar of 0.40 and 1.31 for predicting no change", "least_change_taken_as_resolved": "0.65 eV"}, "hole barrier": {"bar": "missed, with an error in a change of substrate of 0.80 eV, against a bar of 0.40 and 1.71 for predicting no change", "least_change_taken_as_resolved": "0.8 eV"}}, "failed": {"a barrier's change between two metals on one substrate": "an error of 0.44 eV, against a bar of 0.40 and 0.38 for predicting no change", "work of separation": "an error in a change of 1.04 J/m², against a bar of 0.45 and 0.54 for predicting no change"}}, "warnings": ["Nothing tests how far the two crystals would react in time, or whether this interface could be grown. Other faces, endings or oxygen contents can give very different values."], "caution": "Some of these results are doubtful; see the notes after them.", "substrate": {"formula": "ZnGeAs2", "space_group": "I-42d", "lattice_lengths_A": [5.655, 5.655, 11.166], "face": "(100)", "cells_in_the_ending": 1, "outer_planes_before_relaxing": "ZnGe, As₄ at 1.4 Å, Zn₂Ge₂ at 2.8 Å (the cut goes through a plane of Zn₂Ge₂, and leaves it partly filled, with ZnGe)", "on_the_relaxed_bare_face": "each element's outermost atom lies at a depth of 0.0 Å for Ge, 1.3 Å for Zn and 1.5 Å for As", "hse06_gap_eV": 1.02, "r2scan_rvv10_gap_without_spin_orbit_coupling_eV": 0.65, "spin_orbit_coupling_included": true, "bare_ionisation_energy_eV": 4.58, "bare_electron_affinity_eV": 3.55}, "film": {"formula": "Ir4Si5", "space_group": "P2_1/m", "lattice_lengths_A": [5.893, 3.611, 12.346], "face": "(001)", "cells_in_the_ending": 1, "outer_planes_before_relaxing": "Si, Ir at 0.3 Å, Ir at 1.5 Å, Si at 1.9 Å", "on_the_relaxed_bare_face": "each element's outermost atom lies at a depth of 0.0 Å for Si and 0.3 Å for Ir", "note": "The lattice lengths are the unstrained crystal's, and the bare levels the strained film's.", "bare_work_function_eV": 4.78}, "fit": "3 cells of Ir₄Si₅(001) on 1 of ZnGeAs₂(100), with [100] along [010], in 63.1 Å² and 118 atoms; the film is strained by +3.1% and −4.0% in the plane and +0.3% along its normal", "values": {"electron_barrier_eV": 0.64, "hole_barrier_eV": 0.39, "work_of_separation_J_per_m2": 1.93, "shortest_distance_across_A": 2.4, "interface_dipole_eV": 0.59}, "standard_errors": {"work_of_separation_J_per_m2": 0.05, "electron_barrier_eV": 0.16, "hole_barrier_eV": 0.16, "interface_dipole_eV": 0.38, "shortest_distance_across_A": 0.03}, "definitions": {"electron_barrier_eV": "The substrate's conduction edge less the Fermi level.", "hole_barrier_eV": "The Fermi level less the substrate's valence edge.", "work_of_separation_J_per_m2": "The energy to part the interface into two relaxed slabs, with the film still strained.", "shortest_distance_across_A": "The shortest distance between an atom of the substrate and one of the film.", "interface_dipole_eV": "How far joining raises the film's levels against the substrate's, from where a common vacuum level puts them.", "standard_errors": "Rough allowances for tied endings, a field in a slab, charge in r²SCAN's bands or a semimetal's gap on the k-mesh. They aren't statistical, and leave out the method's own error."}, "search": ["the learned potential PET-MAD, with D3's dispersion, relaxed 120 placings of 6 pairs of endings, and has a work of separation of 2.12 J/m² for this one", "ZnGeAs₂ ends, before relaxing and in one cell of its face, in ZnGe, As₄ at 1.4 Å, Zn₂Ge₂ at 2.8 Å (the cut goes through a plane of Zn₂Ge₂, and leaves it partly filled, with ZnGe)", "Ir₄Si₅ ends, before relaxing and in one cell of its face, in Si, Ir at 0.3 Å, Ir at 1.5 Å, Si at 1.9 Å"], "other_endings": ["in the same DFT with ZnGeAs₂ ending in As₂, Zn₂Ge₂ at 1.4 Å, As₄ at 2.8 Å (the cut goes through a plane of As₄, and leaves it partly filled, with As₂), which ranks 0.02 J/m² behind: electron barrier 0.95 eV, hole barrier 0.07 eV, dipole −0.16 eV and work of separation 1.83 J/m², with a bare ionisation energy of 5.01 eV for ZnGeAs₂ and Ir–As nearest across (its joined cell's furthest atom, of As, moved 2.97 Å; less sure, for charge in r²SCAN's own bands, a rearranged joined cell and the start of a reaction or of mixing)", "in the same DFT with Ir₄Si₅ ending in Si, Si at 1.0 Å, Ir₂ at 1.6 Å, Si at 2.7 Å, which ranks 0.12 J/m² behind: electron barrier 0.51 eV, hole barrier 0.51 eV, dipole +0.46 eV and work of separation 1.80 J/m², with a bare work function of 4.52 eV for Ir₄Si₅ and Si–As nearest across (its joined cell's furthest atom, of Zn, moved 0.59 Å)", "another pair of endings ties with the first, in this ranking or in the potential's alone, so its values could have come first"], "bonding": "shortest distance across 2.40 Å (Si–As, the film's atom first); contacts within 1.17 times their covalent radii and 0.7 Å of both atoms' shortest: Si–As 3.2 per nm² at 2.40–2.53 Å, Ir–Ge 3.2 per nm² at 2.52–2.55 Å, Ir–Zn 3.2 per nm² at 2.55–2.61 Å, Ir–As 4.8 per nm² at 2.60–2.72 Å, Si–Ge 1.6 per nm² at 2.69 Å", "structure": {"cell_A": [[5.655, 0.0, 0.0], [0.0, 11.166, 0.0], [0.0, 0.0, 48.0]], "symbols": "Zn Ge As As As As Zn Zn Ge Ge As As As As Zn Zn Ge Ge As As As As Zn Zn Ge Ge As As As As Zn Zn Ge Ge As As As As Zn Zn Ge Ge As As As As Zn Zn Ge Ge As As As As Zn Zn Ge Ge As As As As Zn Ge Si Si Ir Ir Si Si Ir Ir Si Si Ir Ir Si Si Si Ir Ir Si Si Si Ir Ir Si Si Ir Ir Si Si Ir Ir Si Si Si Ir Ir Si Si Si Ir Ir Si Si Ir Ir Si Si Ir Ir Si Si Si Ir Ir Si", "substrate_atoms": 64, "positions_from_the_learned_potential_A": [[0.01, 0.01, 8.04], [5.21, 6.12, 6.54], [4.84, 4.76, 8.45], [1.71, 1.56, 8.18], [0.98, 6.55, 8.5], [4.01, 9.55, 8.34], [2.91, 5.55, 9.81], [0.16, 2.69, 9.72], [2.76, 0.02, 9.76], [5.58, 8.37, 9.84], [1.4, 9.75, 11.22], [4.2, 6.99, 11.28], [4.24, 1.41, 11.17], [1.44, 4.17, 11.21], [0.0, 0.0, 12.63], [2.83, 8.37, 12.63], [0.0, 5.58, 12.63], [2.83, 2.79, 12.63], [4.24, 4.19, 14.04], [1.42, 1.4, 14.04], [1.41, 6.98, 14.04], [4.24, 9.77, 14.05], [2.83, 5.58, 15.46], [5.66, 2.79, 15.46], [2.83, 0.0, 15.46], [0.0, 8.37, 15.46], [1.41, 9.77, 16.87], [4.24, 6.98, 16.87], [4.24, 1.4, 16.87], [1.41, 4.19, 16.88], [0.0, 0.0, 18.29], [2.83, 8.37, 18.29], [5.66, 5.58, 18.29], [2.83, 2.79, 18.29], [4.24, 4.19, 19.7], [1.42, 1.4, 19.7], [1.41, 6.98, 19.7], [4.24, 9.77, 19.7], [2.83, 5.58, 21.11], [0.0, 2.79, 21.11], [2.83, 0.0, 21.11], [0.0, 8.37, 21.11], [1.41, 9.77, 22.52], [4.24, 6.98, 22.53], [4.24, 1.4, 22.53], [1.41, 4.19, 22.53], [0.03, 0.04, 23.92], [2.82, 8.36, 23.91], [5.63, 5.55, 23.96], [2.85, 2.82, 23.95], [4.19, 4.2, 25.45], [1.44, 1.44, 25.35], [1.4, 6.97, 25.31], [4.23, 9.8, 25.25], [2.74, 5.69, 26.88], [5.63, 2.72, 26.78], [2.86, 0.01, 26.72], [5.54, 8.31, 26.64], [1.49, 9.59, 27.94], [4.51, 6.81, 28.2], [4.33, 1.2, 28.24], [1.23, 4.21, 28.4], [3.22, 8.61, 29.3], [3.26, 3.08, 29.36], [0.14, 9.63, 41.46], [2.87, 0.32, 40.54], [4.06, 9.63, 39.89], [0.6, 0.33, 40.01], [1.78, 9.63, 38.94], [4.63, 0.33, 38.1], [3.43, 9.63, 37.17], [1.21, 0.32, 37.22], [0.02, 9.62, 36.31], [2.91, 0.34, 35.5], [4.12, 9.64, 34.42], [0.65, 0.31, 34.43], [1.88, 9.62, 33.83], [4.49, 0.31, 32.81], [1.4, 0.29, 32.08], [2.86, 9.61, 31.67], [5.18, 0.41, 30.57], [0.8, 9.64, 30.24], [0.14, 2.19, 41.46], [2.87, 4.05, 40.54], [4.06, 2.18, 39.89], [0.6, 4.05, 40.01], [1.78, 2.19, 38.94], [4.63, 4.05, 38.1], [3.43, 2.19, 37.17], [1.21, 4.04, 37.22], [0.02, 2.18, 36.31], [2.91, 4.06, 35.5], [4.12, 2.2, 34.42], [0.66, 4.07, 34.45], [1.85, 2.18, 33.87], [4.49, 4.09, 32.86], [1.41, 4.1, 32.14], [2.91, 2.19, 31.74], [5.2, 4.07, 30.62], [0.92, 2.21, 30.44], [0.14, 5.91, 41.46], [2.87, 7.77, 40.54], [4.06, 5.9, 39.89], [0.6, 7.77, 40.01], [1.78, 5.91, 38.94], [4.63, 7.77, 38.1], [3.43, 5.91, 37.17], [1.21, 7.77, 37.22], [0.02, 5.9, 36.31], [2.91, 7.78, 35.5], [4.13, 5.93, 34.45], [0.65, 7.78, 34.45], [1.89, 5.94, 33.86], [4.51, 7.77, 32.81], [1.39, 7.76, 32.08], [2.92, 5.94, 31.75], [5.22, 7.62, 30.56], [1.08, 5.86, 30.28]], "relaxed_positions_A": [[0.01, 0.01, 8.04], [5.21, 6.12, 6.54], [4.84, 4.76, 8.45], [1.71, 1.56, 8.18], [0.98, 6.55, 8.5], [4.01, 9.55, 8.34], [2.91, 5.55, 9.81], [0.16, 2.69, 9.72], [2.76, 0.02, 9.76], [5.58, 8.37, 9.84], [1.4, 9.75, 11.22], [4.2, 6.99, 11.28], [4.24, 1.41, 11.17], [1.44, 4.17, 11.21], [0.0, 0.0, 12.63], [2.83, 8.37, 12.63], [0.0, 5.58, 12.63], [2.83, 2.79, 12.63], [4.24, 4.19, 14.04], [1.42, 1.4, 14.04], [1.41, 6.98, 14.04], [4.24, 9.77, 14.05], [2.83, 5.58, 15.46], [5.66, 2.79, 15.46], [2.83, 0.0, 15.46], [0.0, 8.37, 15.46], [1.41, 9.77, 16.87], [4.24, 6.98, 16.87], [4.24, 1.4, 16.87], [1.41, 4.19, 16.88], [0.0, 0.0, 18.29], [2.83, 8.37, 18.29], [5.66, 5.58, 18.29], [2.83, 2.79, 18.29], [4.24, 4.19, 19.7], [1.42, 1.4, 19.7], [1.41, 6.98, 19.7], [4.24, 9.77, 19.7], [2.83, 5.58, 21.11], [0.0, 2.79, 21.11], [2.83, 0.0, 21.11], [0.0, 8.37, 21.11], [1.41, 9.77, 22.52], [4.24, 6.98, 22.53], [4.24, 1.4, 22.53], [1.41, 4.19, 22.53], [0.02, 0.02, 23.93], [2.81, 8.35, 23.91], [5.63, 5.54, 23.96], [2.84, 2.81, 23.95], [4.17, 4.2, 25.45], [1.42, 1.43, 25.35], [1.38, 6.97, 25.31], [4.21, 9.79, 25.26], [2.75, 5.74, 26.89], [5.6, 2.69, 26.77], [2.83, -0.01, 26.72], [5.51, 8.3, 26.65], [1.5, 9.54, 27.95], [4.54, 6.77, 28.23], [4.33, 1.15, 28.21], [1.17, 4.16, 28.44], [3.23, 8.57, 29.34], [3.31, 3.05, 29.34], [0.15, 9.66, 41.5], [2.87, 0.35, 40.57], [4.06, 9.65, 39.93], [0.6, 0.35, 40.04], [1.79, 9.66, 38.97], [4.64, 0.36, 38.14], [3.43, 9.66, 37.2], [1.21, 0.35, 37.25], [0.02, 9.65, 36.35], [2.91, 0.37, 35.53], [4.14, 9.66, 34.44], [0.69, 0.35, 34.45], [1.91, 9.66, 33.84], [4.53, 0.33, 32.82], [1.42, 0.34, 32.08], [2.86, 9.65, 31.69], [5.2, 0.46, 30.59], [0.81, 9.67, 30.25], [0.15, 2.22, 41.5], [2.87, 4.07, 40.57], [4.06, 2.21, 39.93], [0.6, 4.08, 40.04], [1.79, 2.21, 38.97], [4.64, 4.08, 38.14], [3.43, 2.22, 37.2], [1.21, 4.07, 37.25], [0.02, 2.21, 36.35], [2.91, 4.09, 35.53], [4.14, 2.22, 34.44], [0.7, 4.09, 34.48], [1.9, 2.21, 33.87], [4.54, 4.12, 32.89], [1.44, 4.13, 32.16], [2.95, 2.25, 31.74], [5.21, 4.08, 30.63], [0.97, 2.24, 30.4], [0.15, 5.94, 41.5], [2.87, 7.8, 40.57], [4.06, 5.93, 39.93], [0.6, 7.8, 40.04], [1.79, 5.94, 38.97], [4.64, 7.8, 38.14], [3.43, 5.94, 37.2], [1.21, 7.79, 37.25], [0.02, 5.93, 36.35], [2.91, 7.81, 35.53], [4.16, 5.95, 34.47], [0.69, 7.82, 34.47], [1.92, 5.97, 33.88], [4.55, 7.81, 32.82], [1.4, 7.8, 32.1], [2.96, 5.97, 31.77], [5.26, 7.62, 30.57], [1.12, 5.88, 30.3]], "largest_force_eV_per_A": 0.021}, "notes_on_the_results": {"known_limit": "Against measurements of liquid metals on crystals with a gap, this method's works of separation did worse than predicting no change. They are those of ideal, clean faces, and can be many times the measured ones, above all on diamond, SiC and nitrides. Our DFT code often warns that a k-mesh, which is shifted off Γ, lacks the crystal's symmetry. For 107 bulk crystals with that warning, the HSE06 gaps were within 0.1 eV of VASP's. Its effect on the slabs is untested. ", "warnings": ["ZnGeAs₂'s bare levels, and so the dipole, are those of its partly filled plane, and may be far from a real surface's. So may the line-up, where the crystals hardly bond."]}, "run_times": ["structure search with the learned potential PET-MAD and D3 (118 atoms): 579 s on 16 vCPUs (AMD EPYC).", "r²SCAN+rVV10 potentials and edges of a bulk crystal in our DFT code (8 atoms): 7 s on 16 vCPUs (Intel Xeon).", "HSE06 band edges of a bulk crystal in our DFT code (8 atoms): 28 s on 16 vCPUs (Intel Xeon).", "r²SCAN+rVV10 relaxation of a slab in our DFT code, 7 runs (54 to 118 atoms): 45 to 324 s each on 16 vCPUs (AMD EPYC).", "r²SCAN+rVV10 single point of a slab in our DFT code, 7 runs (54 to 118 atoms): 53 to 489 s each on 16 vCPUs (Intel Xeon)."]}